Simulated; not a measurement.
{"formula": "PbYF7", "space_group": "P2_1", "property": "orbital make-up of the electronic states", "method": {"name": "r²SCAN, with Löwdin's projections of the states", "program": "our DFT code", "known_error": "In our tests on 61 crystals, our DFT code and VASP agreed within 0.05 eV on a centre and 1 point on a share nine times in ten, but another choice of orbitals often changes a share by 10 to 60% of itself, and typically moves a centre by 0.1 eV, or by 0.3 for an early metal's d and 0.7 for a metal's p."}, "notes": ["Our DFT code projects the states on free atoms' orbitals, made orthogonal by Löwdin's method, and our own script averages over energy, so counts and shares are approximate.", "A shell's centre is the mean energy of the middle 80% of its filled states, over all its element's atoms, and its marks are the means around their 10% and 90% points. Its count includes its share of the bonds, so a formally empty shell has one too.", "What a shell has below the lowest energy that is counted, as in the 2s bands of N, O and F, is left out, so its count can be short.", "Energies are from the valence-band top, and states are counted down to −12 eV, or −17 for Pb 6s. A shell may have gaps between its marks, so its centre is a mean and needn't be a level. Weight in a distant band can pull a mark far out, and the centre too.", "The shares of the highest filled and the lowest empty state are means over any states that are degenerate with them. Those within 0.3 eV can differ, since a flatter band nearby can outweigh that state.", "The rest of the states lies in shells that aren't named, such as most elements' outer s, or in no orbital, as between the atoms. Most metals' empty p shells aren't projected on, so their neighbours' counts and shares take in part of that weight.", "The d shell of Y is wide enough to take in part of the neighbours' states, so its weight in the filled states can be too high.", "These states are calculated without spin–orbit coupling, which would split Pb 6p.", "The remaining notes are on the crystal's structure and ground state.", "The gap of a halide in r²SCAN is typically 25 to 35% too narrow, by our tests."], "values": {"filled_shells": {"Pb 6s": {"electrons_per_atom": 0.8, "centre_eV": -6.26, "lower_mark_eV": -6.4, "upper_mark_eV": -6.2}, "Pb 6p": {"electrons_per_atom": 0.6, "centre_eV": -3.09, "lower_mark_eV": -3.5, "upper_mark_eV": -1.6}, "Y 4d": {"electrons_per_atom": 0.9, "centre_eV": -2.2, "lower_mark_eV": -3.4, "upper_mark_eV": -1.2}, "F 2p": {"electrons_per_atom": 5.5, "centre_eV": -1.48, "lower_mark_eV": -3.3, "upper_mark_eV": -0.4}}, "shares_within_0.3_eV_of_the_valence_band_top_percent": {"F 2p": 99, "Y 4d": 1}, "shares_within_0.3_eV_of_the_conduction_band_bottom_percent": {"Pb 6s": 48, "F 2p": 36, "Y 4d": 2, "the rest": 14}, "shares_of_the_highest_filled_state_percent": {"F 2p": 99}, "shares_of_the_lowest_empty_state_percent": {"Pb 6s": 46, "F 2p": 33, "Y 4d": 1, "the rest": 19}}, "structure": {"cell": {"a": 6.015, "b": 5.76, "c": 8.274, "beta": 102.7}, "sites": [["Pb", "2a", 0.1882, 0, 0.2714], ["Y", "2a", 0.3454, 0.9938, 0.812], ["F", "2a", 0.0337, 0.22, 0.7369], ["F", "2a", 0.0994, 0.7016, 0.7367], ["F", "2a", 0.122, 0.9804, 0.0165], ["F", "2a", 0.237, 0.9891, 0.525], ["F", "2a", 0.3723, 0.3086, 0.2871], ["F", "2a", 0.4739, 0.7914, 0.2961], ["F", "2a", 0.4912, 0.7159, 0.9852]], "relaxed_in": "r²SCAN", "starting_structure": "a guess, made by putting other elements into another crystal's structure, and relaxing or resizing it with learned potentials"}, "ground_state": {"method": "r²SCAN", "program": "our DFT code", "energy_above_hull_meV_per_atom": 5, "magnetic_order": "none"}, "notes_on_the_results": {"notes": ["The remaining notes are on the crystal's structure and ground state.", "The crystal lies 5 meV per atom above another structure of this formula, one built by analogy with a form of YSnF₇, in space group P2_1/c."]}, "run_times": {"this_property": ["Our DFT code, r²SCAN single point with density of states (18 atoms, 75 k-points, 700-point k-mesh for the density of states): 73 s on 16 vCPUs (Intel Xeon)."]}}